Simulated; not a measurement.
{"series": "Local modes of v_Si–H_i in 4H-SiC, by charge", "what_changes": "the charge", "about": "These values are gathered from the members' own records, and the series may have further members that aren't given here. A pair of members is compared in the methods that have both. The methods disagree on it if two put it in opposite orders, each by more than any stated margin, and it's otherwise too close to tell if one is within that margin. Signs are counted likewise. A percentage is null where the mean size is within the margin. Agreement between methods doesn't show that they're right.", "quantities": [{"quantity": "the harmonic wavenumber of the highest local vibrational mode of the defect's light atoms and their neighbours, in cm⁻¹", "methods_and_checks": ["Plane-wave PAW DFT in VASP, by finite displacements, in cells of 64 to 224 sites. Each method relaxes the defect itself, on one fixed lattice. A mode counts as local only outside the host's phonon bands, so a defect with none may still vibrate faster than one whose mode lies in a gap between them. Another method's value is for the mode that is highest in r²SCAN, though it may not be that method's own highest. It's r²SCAN's value times their ratio, which may be from a smaller cell or fewer k-points. A small v is a vacancy. For modes of H, r²SCAN passed a check against 43 measured lines, mostly stretches, in Si, Ge, III–V and II–VI compounds and oxides. Taking the anharmonic fundamental where one is given, it was 3.3% off on average and 12% at worst, and its changes between defects in one host were 15% off, with the right sign in all 61 that were over 3%. Ten of those stretches have only a harmonic value, which was 5% too high on average. With the same anharmonic shifts, HSE06 was about 4% off (mostly too high), PBEsol 6% (mostly too low) and RPBE 3%."], "members": [{"member": "-3", "note": "In r²SCAN it lies 207% above the host's phonon bands. The light atom with the largest share is H (93%), which is nearest to C at 1.10 Å.", "r²SCAN": 2933.0, "HSE06": 2947.0, "PBEsol": 2789.0, "RPBE": 2889.0}, {"member": "-2", "note": "In r²SCAN it lies 210% above the host's phonon bands. The light atom with the largest share is H (93%), which is nearest to C at 1.10 Å.", "r²SCAN": 2960.0, "HSE06": 2971.0, "PBEsol": 2826.0, "RPBE": 2922.0}, {"member": "-1", "note": "In r²SCAN it lies 216% above the host's phonon bands. The light atom with the largest share is H (93%), which is nearest to C at 1.10 Å. Its spin is undecided.", "r²SCAN": 3018.0, "HSE06": 3033.0, "PBEsol": 2894.0, "RPBE": 2980.0}], "agreement": {"margin": 10.0, "all methods": {"on_each_member's_sign": {"agree": 3, "disagree": 0}, "on_each_pair's_order": {"agree": 3, "disagree": 0}}, "HSE06 against r²SCAN": {"on_each_member's_sign": {"agree": 3, "disagree": 0}, "on_each_pair's_order": {"agree": 3, "disagree": 0}, "mean_difference": 13.3, "mean_absolute_difference_as_percent_of_the_mean_size": 0.4, "mean_absolute_difference_in_changes_between_members_as_percent_of_their_mean_size": 4.7}, "PBEsol against r²SCAN": {"on_each_member's_sign": {"agree": 3, "disagree": 0}, "on_each_pair's_order": {"agree": 3, "disagree": 0}, "mean_difference": -134.0, "mean_absolute_difference_as_percent_of_the_mean_size": 4.5, "mean_absolute_difference_in_changes_between_members_as_percent_of_their_mean_size": 23.5}, "RPBE against r²SCAN": {"on_each_member's_sign": {"agree": 3, "disagree": 0}, "on_each_pair's_order": {"agree": 3, "disagree": 0}, "mean_difference": -40.0, "mean_absolute_difference_as_percent_of_the_mean_size": 1.3, "mean_absolute_difference_in_changes_between_members_as_percent_of_their_mean_size": 7.1}}}]}